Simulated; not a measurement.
{"formula": "Y5RhGa2", "space_group": "Pbam", "property": "plasma frequency and Fermi velocity", "method": {"name": "r²SCAN", "program": "The DFT code and BoltzTraP2 26.3.1", "known_error": "In our tests on 28 metals, its plasma frequencies missed the measured ones by 13% in the median and were mostly too high, most of all in the magnets Fe and FeSn, at 1.7 and 2.6 times the measured."}, "notes": ["BoltzTraP2 interpolated the bands from 256 irreducible k-points. The sums over the Fermi surface are at 300 K, without spin–orbit coupling. The plasma frequency is Drude's, unscreened. All electrons are taken to have one mean free path λ, which isn't calculated. Correlations that make electrons heavier are left out."], "structure": {"cell": {"a": 7.378, "b": 12.001, "c": 4.563}, "sites": [["Y", "2a", 0, 0, 0], ["Y", "4g", 0.1455, 0.2909, 0], ["Y", "4h", 0.1864, 0.5805, 0.5], ["Rh", "2c", 0, 0.5, 0], ["Ga", "4h", 0.0743, 0.8335, 0.5]], "relaxed_in": "r²SCAN", "starting_structure": "a guess, made by putting other elements into a known structure and scaling its cell"}, "values": {"plasma_frequency_eV": 2.04, "rms_fermi_velocity_1e5_m_per_s": 2.4, "resistivity_times_mean_free_path_1e-16_ohm_m2": 31.1, "lowest_plasma_frequency_eV": 1.88, "highest_plasma_frequency_eV": 2.25, "resistivity_times_mean_free_path_along_best_axis_1e-16_ohm_m2": 26.9, "resistivity_times_mean_free_path_along_worst_axis_1e-16_ohm_m2": 36.7}, "ground_state": {"method": "r²SCAN", "program": "dft", "energy_above_hull_meV_per_atom": 30, "magnetic_order": "none"}, "notes_on_the_results": {"notes": ["The plasma frequency is 2.25 eV along a, 1.96 along c and 1.88 along b, with a root mean square of 2.04. On their own k-mesh, these sums have 0.70 states per eV and atom at the Fermi level.", "The resistivity times λ is 26.9 × 10⁻¹⁶ Ω m² along a, 31.2 along c and 36.7 along b, with a harmonic mean of 31.1."]}, "run_times": {"this_property": ["r²SCAN single point with band energies, 5 runs (16 atoms, 112 k-points): from 22 s (bands at 42 k-points) to 50 s (bands at 320 k-points) on 16 vCPUs (Intel Xeon), summing to 3.0 min.", "BoltzTraP2, band interpolation and Boltzmann transport, 3 runs (16 atoms, 10 bands): from 3 s (42 irreducible k-points) to 5 s (256 irreducible k-points) on 4 vCPUs (AMD EPYC), summing to 11 s.", "Together these used 48 vCPU-minutes."]}}